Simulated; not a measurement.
{"formula": "Y5TaRu6", "space_group": "Immm", "property": "orbital make-up of the electronic states", "method": {"name": "r²SCAN, with Löwdin's projections of the states", "program": "our DFT code", "known_error": "In our tests on 61 crystals, our DFT code and VASP agreed within 0.05 eV on a centre and 1 point on a share nine times in ten, but another choice of orbitals often changes a share by 10 to 60% of itself, and typically moves a centre by 0.1 eV, or by 0.3 for an early metal's d and 0.7 for a metal's p."}, "notes": ["Our DFT code projects the states on free atoms' orbitals, made orthogonal by Löwdin's method, and our own script averages over energy, so counts and shares are approximate.", "A shell's centre is the mean energy of the middle 80% of its filled states, over all its element's atoms, and its marks are the means around their 10% and 90% points. Its count includes its share of the bonds, so a formally empty shell has one too.", "Energies are from the Fermi level, and states are counted down to −12 eV, or −17 for Y 4d and Ta 5d. A shell may have gaps between its marks, so its centre is a mean and needn't be a level. Weight in a distant band can pull a mark far out, and the centre too.", "Densities of states are of both spins, and are converged to about 5%, except beside narrow peaks and in dips. Those at the Fermi level are averaged over about 0.1 eV, so beside a steep edge they take in its tail.", "The rest of the states lies in shells that aren't named, such as most elements' outer s, or in no orbital, as between the atoms. Most metals' empty p shells aren't projected on, so their neighbours' counts and shares take in part of that weight.", "The d shell of Y is wide enough to take in part of the neighbours' states, so its weight in the filled states and at the Fermi level can be too high.", "These states are calculated without spin–orbit coupling, which would split Ta 5d."], "values": {"filled_shells": {"Y 4d": {"electrons_per_atom": 2.1, "centre_eV": -1.99, "lower_mark_eV": -3.4, "upper_mark_eV": -0.5}, "Ta 5d": {"electrons_per_atom": 3.6, "centre_eV": -2.53, "lower_mark_eV": -3.5, "upper_mark_eV": -0.8}, "Ru 4d": {"electrons_per_atom": 7.5, "centre_eV": -1.74, "lower_mark_eV": -3.1, "upper_mark_eV": -0.6}}, "states_at_the_fermi_level_per_eV_per_atom": 0.5, "mean_states_per_eV_per_atom_in_ranges_from_the_fermi_level": {"−1.5 to 0 eV": 1.42, "−0.3 to 0 eV": 0.58, "0 to 0.3 eV": 0.45, "0 to 1.5 eV": 0.42}, "shares_at_the_fermi_level_percent": {"Ru 4d": 42, "Y 4d": 28, "Ta 5d": 7, "the rest": 23}, "states_at_the_fermi_level_per_eV_per_atom_of_its_element": {"Y 4d": 0.33, "Ta 5d": 0.45, "Ru 4d": 0.42}}, "structure": {"cell": {"a": 4.73, "b": 6.733, "c": 14.163}, "sites": [["Y", "2a", 0, 0, 0], ["Y", "4i", 0, 0, 0.3327], ["Y", "4j", 0.5, 0, 0.1653], ["Ta", "2d", 0.5, 0, 0.5], ["Ru", "4h", 0, 0.2277, 0.5], ["Ru", "8l", 0, 0.263, 0.1564]], "relaxed_in": "r²SCAN", "starting_structure": "a guess, made by putting other elements into another crystal's structure, and relaxing or resizing it with learned potentials"}, "ground_state": {"method": "r²SCAN", "program": "our DFT code", "energy_above_hull_meV_per_atom": 17, "magnetic_order": "none"}, "notes_on_the_results": {"notes": ["Within 1.5 eV of the Fermi level the density of states, per eV and atom and averaged over about 0.1 eV, is highest (2.07) at −1.10 eV. Within 1.5 eV of the Fermi level it is lowest (0.20) at +0.75 eV."]}, "run_times": {"this_property": ["Our DFT code, r²SCAN single point with density of states (12 atoms, 8×8×8 k-mesh, 15×15×15 k-mesh for the density of states): 67 s on 16 vCPUs (AMD EPYC)."]}}